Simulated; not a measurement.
{"material": "Cmcm V₂B₃(010) on Pnnm FeAs₂(101)", "family": "metals on semiconductors and insulators", "design": {"substrate": "FeAs2", "film": "V2B3", "fit": 1}, "method": "One abrupt interface between two stoichiometric slabs in vacuum, at 0 K, with the film strained to the substrate. Indices are on the axes of each space group's standard setting. Each crystal was relaxed beforehand in r²SCAN+rVV10 in VASP. The learned potential PET-MAD ranked its faces and endings, and with D3 chose the arrangement, and but for magnetic metals and some other magnets set the film's thinning and inner displacements and each slab's far face, which DFT holds as they are. r²SCAN+rVV10 in our DFT code (PAW, 480 eV, dipole correction) relaxed up to 6 Å on each side of the interface, and the same atoms of each slab alone, for up to three pairs of endings. The values are those of the pair with the highest work of separation less the cost of its two cuts, which is the potential's less what the bare slabs gain in DFT. Band edges are those of the unstrained bulk crystals in HSE06, plus any spin–orbit shift from r²SCAN in VASP, lined up by the atoms' potentials in each slab's middle, and followed to the interface along any field there.", "check_against_measurements": {"summary": "The barriers were compared with published measurements on 249 pairs, whatever face was measured and with a pair's two barriers related by its measured gap, and were 0.45 eV off for electrons and 0.53 for holes (root mean square), with the largest misses on wide gaps. Their differences between two substrates under one metal beat predicting none, though for electrons only narrowly without the gaps of over 5 eV, but those between two metals on one substrate didn't: they were 0.44 eV off against 0.38, though 70% of those measured at 0.2 eV or more had the right sign. The works were compared with those of 62 pairs, mostly from liquid drops on ceramics or glass and then raised by 28% (the median by which the solid metals' calculated surface energies exceed their liquids' measured surface tensions), and were 0.76 J/m² too high on average, most of all on nitrides, SiC and diamond, and their differences were worse than predicting none (1.04 against 0.54 J/m²). The dipole is unchecked. Where two metals' barriers were calculated to differ by 0.65 eV or more, the measured difference was typically a third of that, so a ranking of metals is the calculation's, and may not hold in real contacts. The 25 electron barriers that were calculated at 0.6 eV or less, with 1.5 eV or more for holes, were 0.5 eV too low on average. About a fifth of the library was added after this comparison: most of its magnets, ordered alloys and semimetals, every crystal of over 24 atoms, and those with Pr, Nd or a noble gas. Eleven electron barriers with those metals, seven of them Cr's, were then 0.77 eV off, or 0.43 without Cr on BN, which was 2.2 eV too low. Three more were stopped unfinished.", "properties": {"electron barrier": {"bar": "missed, with an error in a change of substrate of 0.63 eV, against a bar of 0.40 and 1.31 for predicting no change", "least_change_taken_as_resolved": "0.65 eV"}, "hole barrier": {"bar": "missed, with an error in a change of substrate of 0.80 eV, against a bar of 0.40 and 1.71 for predicting no change", "least_change_taken_as_resolved": "0.8 eV"}}, "failed": {"a barrier's change between two metals on one substrate": "an error of 0.44 eV, against a bar of 0.40 and 0.38 for predicting no change", "work of separation": "an error in a change of 1.04 J/m², against a bar of 0.45 and 0.54 for predicting no change"}}, "known_limit": "Against measurements of liquid metals on crystals with a gap, this method's works of separation did worse than predicting no change. They are those of ideal, clean faces, and can be many times the measured ones, above all on diamond, SiC and nitrides.", "warnings": ["FeAs₂ is taken to have no magnetic order, and so has no spin here, whether or not r²SCAN would give it a moment.", "Nothing tests how far the two crystals would react in time, or whether this interface could be grown. Other faces, endings or oxygen contents can give very different values."], "caution": "Some of these results are doubtful; see the notes after them.", "substrate": {"formula": "FeAs2", "space_group": "Pnnm", "lattice_lengths_A": [5.241, 5.952, 2.864], "face": "(101)", "cells_in_the_ending": 1, "outer_planes_before_relaxing": "As₂, Fe₂ at 0.4 Å, As₂ at 0.9 Å, As₂ at 2.5 Å", "on_the_relaxed_bare_face": "each element's outermost atom lies at a depth of 0.0 Å for As and 0.5 Å for Fe", "hse06_gap_eV": 1.32, "r2scan_rvv10_gap_without_spin_orbit_coupling_eV": 0.52, "spin_orbit_coupling_included": true, "bare_ionisation_energy_eV": 5.39, "bare_electron_affinity_eV": 4.06}, "film": {"formula": "V2B3", "space_group": "Cmcm", "lattice_lengths_A": [3.02, 18.328, 2.968], "face": "(010)", "cells_in_the_ending": 1, "outer_planes_before_relaxing": "V, B at 0.7 Å, B at 1.6 Å, V at 2.5 Å", "on_the_relaxed_bare_face": "each element's outermost atom lies at a depth of 0.0 Å for V and 0.6 Å for B", "note": "The lattice lengths are the unstrained crystal's, and the bare levels the strained film's.", "bare_work_function_eV": 4.15}, "fit": "4 cells of V₂B₃(010) on 1 of FeAs₂(101), with [001] along [010], in 35.5 Å² and 134 atoms; the film is strained by +0.3% and −1.1% in the plane and +0.3% along its normal", "values": {"electron_barrier_eV": 0.54, "hole_barrier_eV": 0.78, "work_of_separation_J_per_m2": 4.11, "shortest_distance_across_A": 2.29, "interface_dipole_eV": -0.45}, "standard_errors": {}, "definitions": {"electron_barrier_eV": "The substrate's conduction edge less the Fermi level.", "hole_barrier_eV": "The Fermi level less the substrate's valence edge.", "work_of_separation_J_per_m2": "The energy to part the interface into two relaxed slabs, with the film still strained.", "shortest_distance_across_A": "The shortest distance between an atom of the substrate and one of the film.", "interface_dipole_eV": "How far joining raises the film's levels against the substrate's, from where a common vacuum level puts them."}, "search": ["the learned potential PET-MAD, with D3's dispersion, relaxed 32 placings, and has a work of separation of 4.33 J/m² for this one", "FeAs₂ ends, before relaxing and in one cell of its face, in As₂, Fe₂ at 0.4 Å, As₂ at 0.9 Å, As₂ at 2.5 Å", "V₂B₃ ends, before relaxing and in one cell of its face, in V, B at 0.7 Å, B at 1.6 Å, V at 2.5 Å"], "other_endings": [], "bonding": "shortest distance across 2.29 Å (B–As, the film's atom first); contacts within 1.17 times their covalent radii and 0.7 Å of both atoms' shortest: B–As 2.8 per nm² at 2.29 Å, V–Fe 11.3 per nm² at 2.43–3.16 Å, V–As 25.3 per nm² at 2.43–2.89 Å", "structure": {"cell_A": [[5.952, 0.0, 0.0], [0.0, 5.972, 0.0], [0.0, 0.0, 53.76]], "symbols": "As As Fe Fe As As As As Fe Fe As As As As Fe Fe As As As As Fe Fe As As As As Fe Fe As As As As Fe Fe As As As As Fe Fe As As As As Fe Fe As As As As Fe Fe As As V B B V B B V B B V V B B V B B V B B V V B B V B B V B B V V B B V B B V B B V V B B V B B V B B V V B B V B B V B B V V B B V B B V B B V V B B V B B V B B V", "substrate_atoms": 54, "positions_from_the_learned_potential_A": [[2.11, 4.21, 7.31], [0.87, 1.22, 7.32], [0.06, 5.09, 7.74], [2.92, 2.1, 7.74], [3.81, 5.94, 7.89], [5.12, 2.96, 7.89], [2.16, 2.83, 9.75], [0.82, 5.81, 9.75], [5.94, 3.64, 10.19], [2.99, 0.65, 10.19], [3.81, 4.5, 10.59], [5.12, 1.51, 10.59], [2.16, 1.44, 12.23], [0.82, 4.43, 12.23], [0.0, 2.27, 12.68], [2.98, 5.25, 12.68], [3.79, 3.09, 13.13], [5.13, 0.1, 13.13], [2.16, 0.07, 14.74], [0.82, 3.06, 14.74], [0.0, 0.89, 15.19], [2.98, 3.88, 15.19], [3.79, 1.71, 15.64], [5.13, 4.7, 15.64], [2.16, 4.67, 17.25], [0.82, 1.68, 17.25], [0.0, 5.49, 17.7], [2.98, 2.51, 17.7], [3.79, 0.34, 18.15], [5.13, 3.33, 18.15], [2.16, 3.3, 19.77], [0.82, 0.31, 19.77], [0.0, 4.12, 20.22], [2.98, 1.13, 20.22], [3.79, 4.94, 20.66], [5.13, 1.95, 20.66], [2.16, 1.92, 22.28], [0.82, 4.91, 22.28], [0.0, 2.75, 22.73], [2.98, 5.73, 22.73], [3.79, 3.57, 23.18], [5.13, 0.58, 23.18], [2.16, 0.57, 24.77], [0.81, 3.54, 24.77], [0.02, 1.39, 25.25], [2.95, 4.39, 25.25], [3.79, 2.18, 25.65], [5.13, 5.22, 25.63], [2.06, 4.93, 27.31], [0.86, 2.04, 27.44], [5.95, 5.89, 27.76], [3.04, 2.87, 27.76], [3.76, 0.66, 28.32], [5.14, 3.73, 27.94], [3.74, 0.63, 46.45], [5.23, 2.12, 45.93], [3.74, 5.11, 44.96], [5.23, 0.63, 44.06], [3.74, 5.11, 43.23], [5.23, 2.12, 42.37], [3.74, 0.63, 41.51], [5.23, 5.11, 40.64], [3.74, 5.11, 39.7], [5.23, 0.63, 39.03], [3.74, 5.11, 37.39], [5.23, 0.63, 36.71], [3.74, 0.63, 35.77], [5.23, 5.11, 34.91], [3.74, 0.63, 34.06], [5.23, 0.63, 33.2], [3.74, 2.12, 32.34], [5.23, 0.65, 31.47], [3.73, 0.63, 30.6], [5.26, 2.13, 29.83], [3.74, 3.61, 46.45], [5.23, 5.1, 45.93], [3.74, 2.12, 44.96], [5.23, 3.62, 44.06], [3.74, 2.12, 43.23], [5.23, 5.11, 42.37], [3.74, 3.62, 41.51], [5.23, 2.12, 40.64], [3.74, 2.12, 39.7], [5.23, 3.62, 39.03], [3.74, 2.12, 37.39], [5.23, 3.62, 36.71], [3.74, 3.62, 35.77], [5.23, 2.12, 34.91], [3.74, 3.61, 34.06], [5.23, 3.61, 33.21], [3.74, 5.11, 32.35], [5.23, 3.6, 31.48], [3.74, 3.61, 30.59], [5.24, 5.11, 29.96], [0.77, 0.63, 46.45], [2.26, 2.12, 45.93], [0.77, 5.11, 44.96], [2.26, 0.63, 44.06], [0.77, 5.11, 43.23], [2.26, 2.12, 42.37], [0.77, 0.63, 41.51], [2.26, 5.11, 40.64], [0.77, 5.11, 39.7], [2.26, 0.63, 39.03], [0.77, 5.11, 37.39], [2.26, 0.63, 36.71], [0.77, 0.63, 35.77], [2.26, 5.11, 34.91], [0.77, 0.63, 34.06], [2.25, 0.63, 33.2], [0.77, 2.12, 32.35], [2.25, 0.62, 31.46], [0.77, 0.61, 30.58], [2.22, 2.12, 29.87], [0.77, 3.61, 46.45], [2.26, 5.1, 45.93], [0.77, 2.12, 44.96], [2.26, 3.62, 44.06], [0.77, 2.12, 43.23], [2.26, 5.11, 42.37], [0.77, 3.62, 41.51], [2.26, 2.12, 40.64], [0.77, 2.12, 39.7], [2.26, 3.62, 39.03], [0.77, 2.12, 37.39], [2.26, 3.62, 36.71], [0.77, 3.62, 35.77], [2.26, 2.12, 34.91], [0.77, 3.61, 34.06], [2.25, 3.61, 33.2], [0.77, 5.11, 32.35], [2.25, 3.61, 31.46], [0.77, 3.61, 30.58], [2.25, 5.1, 29.82]], "relaxed_positions_A": [[2.11, 4.21, 7.31], [0.87, 1.22, 7.32], [0.06, 5.09, 7.74], [2.92, 2.1, 7.74], [3.81, 5.94, 7.89], [5.12, 2.96, 7.89], [2.16, 2.83, 9.75], [0.82, 5.81, 9.75], [5.94, 3.64, 10.19], [2.99, 0.65, 10.19], [3.81, 4.5, 10.59], [5.12, 1.51, 10.59], [2.16, 1.44, 12.23], [0.82, 4.43, 12.23], [0.0, 2.27, 12.68], [2.98, 5.25, 12.68], [3.79, 3.09, 13.13], [5.13, 0.1, 13.13], [2.16, 0.07, 14.74], [0.82, 3.06, 14.74], [0.0, 0.89, 15.19], [2.98, 3.88, 15.19], [3.79, 1.71, 15.64], [5.13, 4.7, 15.64], [2.16, 4.67, 17.25], [0.82, 1.68, 17.25], [0.0, 5.49, 17.7], [2.98, 2.51, 17.7], [3.79, 0.34, 18.15], [5.13, 3.33, 18.15], [2.16, 3.3, 19.77], [0.82, 0.31, 19.77], [0.0, 4.12, 20.22], [2.98, 1.13, 20.22], [3.79, 4.94, 20.66], [5.13, 1.95, 20.66], [2.16, 1.92, 22.28], [0.82, 4.91, 22.28], [0.0, 2.75, 22.73], [2.98, 5.73, 22.73], [3.79, 3.57, 23.18], [5.13, 0.58, 23.18], [2.16, 0.55, 24.78], [0.81, 3.53, 24.78], [0.01, 1.38, 25.24], [2.96, 4.37, 25.26], [3.8, 2.18, 25.66], [5.13, 5.22, 25.64], [2.06, 4.92, 27.33], [0.88, 2.03, 27.44], [5.96, 5.89, 27.75], [3.04, 2.88, 27.75], [3.78, 0.68, 28.34], [5.15, 3.72, 27.96], [3.74, 0.62, 46.51], [5.23, 2.11, 45.98], [3.74, 5.1, 45.02], [5.22, 0.62, 44.11], [3.74, 5.1, 43.28], [5.22, 2.12, 42.43], [3.74, 0.62, 41.56], [5.22, 5.1, 40.7], [3.74, 5.1, 39.76], [5.22, 0.62, 39.09], [3.74, 5.1, 37.44], [5.22, 0.62, 36.77], [3.74, 0.62, 35.83], [5.22, 5.1, 34.97], [3.74, 0.63, 34.1], [5.22, 0.63, 33.24], [3.73, 2.12, 32.38], [5.23, 0.64, 31.51], [3.73, 0.63, 30.63], [5.26, 2.13, 29.86], [3.74, 3.61, 46.51], [5.23, 5.1, 45.98], [3.74, 2.12, 45.02], [5.22, 3.61, 44.11], [3.74, 2.12, 43.28], [5.22, 5.1, 42.43], [3.74, 3.61, 41.56], [5.22, 2.12, 40.7], [3.74, 2.12, 39.76], [5.22, 3.61, 39.09], [3.74, 2.12, 37.44], [5.22, 3.61, 36.77], [3.74, 3.61, 35.83], [5.22, 2.12, 34.97], [3.73, 3.61, 34.1], [5.22, 3.61, 33.24], [3.74, 5.11, 32.38], [5.22, 3.59, 31.51], [3.72, 3.61, 30.61], [5.22, 5.09, 29.97], [0.76, 0.62, 46.51], [2.25, 2.11, 45.98], [0.76, 5.1, 45.02], [2.25, 0.62, 44.11], [0.76, 5.1, 43.28], [2.25, 2.12, 42.43], [0.76, 0.62, 41.56], [2.25, 5.1, 40.7], [0.76, 5.1, 39.76], [2.25, 0.62, 39.09], [0.76, 5.1, 37.44], [2.25, 0.62, 36.77], [0.76, 0.62, 35.83], [2.25, 5.1, 34.97], [0.76, 0.62, 34.1], [2.25, 0.62, 33.24], [0.76, 2.12, 32.38], [2.24, 0.62, 31.49], [0.76, 0.61, 30.59], [2.21, 2.11, 29.9], [0.76, 3.61, 46.51], [2.25, 5.1, 45.98], [0.76, 2.12, 45.02], [2.25, 3.61, 44.11], [0.76, 2.12, 43.28], [2.25, 5.1, 42.43], [0.76, 3.61, 41.56], [2.25, 2.12, 40.7], [0.76, 2.12, 39.76], [2.25, 3.61, 39.09], [0.76, 2.12, 37.44], [2.25, 3.61, 36.77], [0.76, 3.61, 35.83], [2.25, 2.12, 34.97], [0.76, 3.61, 34.1], [2.25, 3.61, 33.23], [0.76, 5.1, 32.38], [2.25, 3.61, 31.48], [0.77, 3.62, 30.6], [2.26, 5.12, 29.84]], "largest_force_eV_per_A": 0.023}, "notes_on_the_results": {"warnings": ["The slab of FeAs₂ carries a field, by which its levels are put 0.29 eV lower at the interface than in its middle. The values are less sure for that.", "Alone, the slab of FeAs₂ has states deep in its gap, as a face that isn't fully reconstructed does. Its bare levels, the dipole and the work may therefore be far from a real surface's, and so may the line-up where the crystals hardly bond."]}, "run_times": ["structure search with the learned potential PET-MAD and D3 (134 atoms): 139 s on 16 vCPUs (Intel Xeon).", "r²SCAN+rVV10 potentials and edges of a bulk crystal in our DFT code (6 atoms): 11 s on 16 vCPUs (AMD EPYC).", "HSE06 band edges of a bulk crystal in our DFT code (6 atoms): 8 s on 16 vCPUs (AMD EPYC).", "r²SCAN+rVV10 relaxation of a slab in our DFT code, 3 runs (54 to 134 atoms): 91 to 729 s each on 16 vCPUs (AMD EPYC).", "r²SCAN+rVV10 single point of a slab in our DFT code, 3 runs (54 to 134 atoms): 35 to 498 s each on 16 vCPUs (AMD EPYC)."]}